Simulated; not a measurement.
{"series": "Core-level shifts of the host's atoms around a guest on a site of O next to an interstitial O in α-Al₂O₃", "what_changes": "the guest and the charge, and with them at times the shape or the kind of site", "about": "These values are gathered from the members' own records, and the series may have further members that aren't given here. A pair of members is compared in the methods that have both. The methods disagree on it if two put it in opposite orders, each by more than any stated margin, and it's otherwise too close to tell if one is within that margin. Signs are counted likewise. A percentage is null where the mean size is within the margin. Agreement between methods doesn't show that they're right.", "quantities": [{"quantity": "the O 1s shift of any O that is bonded to H, or else of the defect's own O, or else of the one whose bonds it changes most, or if our count of bonds finds none, of the one within 5.5 Å that has the largest initial-state shift, against its own site in the perfect crystal (or, if it's on none, the mean of the sites), in eV", "methods_and_checks": ["Each is a ΔSCF shift in VASP, with a whole core hole, on r²SCAN's structure in a cell of 190 sites, and is positive for a higher binding energy. A small v is a vacancy. This method missed its lab check: r²SCAN's shifts of hosts' atoms were a mean 56% off those measured for the same bonds at surfaces, at interfaces and in films, mostly too large at charged defects and too small at neutral ones, and its shifts of guests were 89% off. That of Si–H in silicon had the wrong sign, and no metal's line was checked."], "members": [{"member": "Cl_O–O_i(+1)", "note": "The O is part of the defect itself, on no site of O's own or sharing one, and has 1 O at 1.42 Å and 2 Al at 1.74 to 1.91 Å.", "r²SCAN": 1.72, "HSE06": 1.91, "PBEsol": 1.64}, {"member": "Cl_O–O_i(-1)", "note": "The O is part of the defect itself, on no site of O's own or sharing one, and has 4 Al at 1.86 to 1.92 Å and 3 O at 2.13 to 2.26 Å.", "r²SCAN": -1.8, "HSE06": -1.76, "PBEsol": -1.7}], "agreement": {"margin": 0.1, "all methods": {"on_each_member's_sign": {"agree": 2, "disagree": 0}, "on_each_pair's_order": {"agree": 1, "disagree": 0}}, "HSE06 against r²SCAN": {"on_each_member's_sign": {"agree": 2, "disagree": 0}, "on_each_pair's_order": {"agree": 1, "disagree": 0}, "mean_difference": 0.115, "mean_absolute_difference_as_percent_of_the_mean_size": 6.5, "mean_absolute_difference_in_changes_between_members_as_percent_of_their_mean_size": 4.3}, "PBEsol against r²SCAN": {"on_each_member's_sign": {"agree": 2, "disagree": 0}, "on_each_pair's_order": {"agree": 1, "disagree": 0}, "mean_difference": 0.01, "mean_absolute_difference_as_percent_of_the_mean_size": 5.1, "mean_absolute_difference_in_changes_between_members_as_percent_of_their_mean_size": 5.1}}}, {"quantity": "the Al 2p shift of the defect's own Al, or else of the one whose bonds it changes most, or if our count of bonds finds none, of the one within 5.5 Å that has the largest initial-state shift, against its own site in the perfect crystal (or, if it's on none, the mean of the sites), in eV", "methods_and_checks": ["Each is a ΔSCF shift in VASP, with a whole core hole, on r²SCAN's structure in a cell of 190 sites, and is positive for a higher binding energy. A small v is a vacancy. This method missed its lab check: r²SCAN's shifts of hosts' atoms were a mean 56% off those measured for the same bonds at surfaces, at interfaces and in films, mostly too large at charged defects and too small at neutral ones, and its shifts of guests were 89% off. That of Si–H in silicon had the wrong sign, and no metal's line was checked. In our tests on a few gas molecules, the frozen core of this PAW file for Al put two Al 2p shifts a mean 0.15 eV (12%) off all-electron ΔSCF's in PySCF."], "members": [{"member": "Cl_O–O_i(+1)", "note": "The Al is on or near a site of its own, 2.3 Å from the nearest part of the defect, and has 5 O at 1.76 to 2.04 Å and 1 Cl at 2.30 Å.", "r²SCAN": 0.76, "HSE06": 0.77, "PBEsol": 0.72}, {"member": "Cl_O–O_i(-1)", "note": "The Al is on or near a site of its own, 2.2 Å from the nearest part of the defect, and has 5 O at 1.79 to 2.04 Å and 1 Cl at 2.16 Å.", "r²SCAN": -0.48, "HSE06": -0.49, "PBEsol": -0.48}], "agreement": {"margin": 0.1, "all methods": {"on_each_member's_sign": {"agree": 2, "disagree": 0}, "on_each_pair's_order": {"agree": 1, "disagree": 0}}, "HSE06 against r²SCAN": {"on_each_member's_sign": {"agree": 2, "disagree": 0}, "on_each_pair's_order": {"agree": 1, "disagree": 0}, "mean_difference": 0.0, "mean_absolute_difference_as_percent_of_the_mean_size": 1.6, "mean_absolute_difference_in_changes_between_members_as_percent_of_their_mean_size": 1.6}, "PBEsol against r²SCAN": {"on_each_member's_sign": {"agree": 2, "disagree": 0}, "on_each_pair's_order": {"agree": 1, "disagree": 0}, "mean_difference": -0.02, "mean_absolute_difference_as_percent_of_the_mean_size": 3.2, "mean_absolute_difference_in_changes_between_members_as_percent_of_their_mean_size": 3.2}}}]}